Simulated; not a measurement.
{"series": "The cleavage of fcc Cu, with B between sites, 1 in 4 cells", "what_changes": "the plane", "about": "These values are gathered from the members' own records, and the series may have further members that aren't given here. A pair of members is compared in the methods that have both. The methods disagree on it if two put it in opposite orders, each by more than any stated margin, and it's otherwise too close to tell if one is within that margin. Signs are counted likewise. A percentage is null where the mean size is within the margin. Agreement between methods doesn't show that they're right.", "quantities": [{"quantity": "the change in the relaxed work of separation, in eV for each guest", "methods_and_checks": ["The work of separation is the energy to part the crystal at a cut, per unit area, and so is the sum of the two new faces' energies. The rigid one moves the two sides apart with no atom relaxed, and the traction is its slope with the opening. The relaxed work's change for each guest is the guest's energy on the new face less that in the crystal, which is the segregation energy in Rice and Wang's theory of embrittlement. A negative one weakens the crystal. The number of guests is fixed, as in a fast fracture, and every cell is neutral. r²SCAN relaxed a member in VASP 6.6.1 (a patched build), and any other functional is a single point on its structures, strained to its own lattice but for HSE06 and r²SCAN+rVV10. Values of this sort haven't been checked against measurements."], "members": [{"RPBE": -0.2}, {"r2SCAN": -0.87, "PBEsol": -0.81, "RPBE": -0.6, "r2SCAN+rVV10": -0.92}]}, {"quantity": "the change in the peak of the rigid traction, in per cent", "methods_and_checks": ["The work of separation is the energy to part the crystal at a cut, per unit area, and so is the sum of the two new faces' energies. The rigid one moves the two sides apart with no atom relaxed, and the traction is its slope with the opening. The relaxed work's change for each guest is the guest's energy on the new face less that in the crystal, which is the segregation energy in Rice and Wang's theory of embrittlement. A negative one weakens the crystal. The number of guests is fixed, as in a fast fracture, and every cell is neutral. r²SCAN relaxed a member in VASP 6.6.1 (a patched build), and any other functional is a single point on its structures, strained to its own lattice but for HSE06 and r²SCAN+rVV10. Values of this sort haven't been checked against measurements."], "members": [{"r2SCAN+rVV10": 7.0}, {"r2SCAN": -5.3, "PBEsol": -3.5, "RPBE": -2.8, "r2SCAN+rVV10": -4.9}]}]}